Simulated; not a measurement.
{"formula": "ScNb6Cl18", "space_group": "R-3", "property": "magnetic ground state among collinear orders", "method": {"name": "r²SCAN+rVV10", "program": "dft", "known_error": "On insulators without a U in our tests, it told rightly whether a magnet has a net moment or is an antiferromagnet in 124 of 135, missed measured ordered moments by 0.4 μB on average, and gave an order to 9 of 22 that really have none. Its competing phases and elements may have used any of our builds. Put on one zero, their energies agreed within 0.13 meV per atom in nine of ten, but about one magnetic run in fifty ended in another state."}, "notes": ["The moments are spins alone, and a site's is that within a sphere whose radius is about 0.4 of its atom's shortest bond.", "A label such as Cl2 counts that element's sites, in the structure's order."], "caution": "Some of these results are doubtful; see the notes after them.", "values": {"magnetic_order": "antiferromagnetic", "kind_of_order_is_decided_in_this_method": true, "net_moment_μB_per_formula_unit": 0.0, "site_moments_μB": {"Nb": [0.07, -0.07], "Cl2": [0.02, -0.02], "Cl3": [0.01, -0.01]}, "list_of_orders": [{"order": "the ground state's order (spins opposed in none of the Nb–Nb pairs at 6.36 Å and all at 6.91 Å)", "energy_meV_per_magnetic_atom": -0.4}, {"order": "spins opposed in 2/3 of the Nb–Nb pairs at 6.36 Å and 2/3 at 6.91 Å", "energy_meV_per_magnetic_atom": -0.3}, {"order": "spins opposed in 2/3 of the Nb–Nb pairs at 6.36 Å and 1/3 at 6.91 Å", "energy_meV_per_magnetic_atom": -0.2}, {"order": "parallel spins", "energy_meV_per_magnetic_atom": 0}]}, "structure": {"cell": {"a": 9.166, "c": 24.938}, "sites": [["Sc", "3a", 0, 0, 0], ["Nb", "18f", 0.0449, 0.204, 0.5483], ["Cl", "18f", 0.0311, 0.2375, 0.9425], ["Cl", "18f", 0.0491, 0.2447, 0.1678], ["Cl", "18f", 0.0514, 0.2363, 0.3884]], "relaxed_in": "r²SCAN+rVV10", "starting_structure": "a guess, made by putting other elements into another crystal's structure, and relaxing or resizing it with learned potentials"}, "ground_state": {"method": "r²SCAN+rVV10", "program": "dft", "energy_above_hull_meV_per_atom": 5}, "notes_on_the_results": {"notes": ["By their coarse meshes of k-points, the list's energies can be several meV off.", "Spins are parallel out to 6.43 Å, and opposed in all of the Nb–Nb pairs at 6.91 Å and in all at 6.97 Å. Each spin is spread over several atoms or lies between them. The spin density's absolute value adds up to 1.15 μB per formula unit, and the moments within atomic spheres, without their signs, to 0.62. The state that counts as parallel spins has a net moment of 1.00 μB per formula unit.", "This is the lowest state found from six collinear starts. The list's distances and energies, per Nb, are from rougher runs with fewer k-points, on the structure relaxed from parallel spins. With the full k-points, and relaxed only where that promised a gain, this state lies 0.2 meV per Nb below parallel spins. Relaxing this order promised next to no gain, so its structure is the one to which the parallel start relaxed. The list leaves out the starts that lost their opposed spins, or that were compared only on other k-points. On the structure relaxed from parallel spins, this order lies 0.2 meV per Nb below them with the full k-points, and 0.2 below them with a finer mesh.", "In r²SCAN+rVV10, a gap as narrow as this crystal's is often half the real one, or less."]}}